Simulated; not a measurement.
{"formula": "Rb3AgS2", "space_group": "R-3c", "property": "effective masses", "method": {"name": "r²SCAN+rVV10 without spin–orbit coupling or phonons, as the bare bands' conductivity masses, averaged over each edge's carriers at 300 K", "program": "The DFT code and BoltzTraP2 26.3.1", "known_error": "We have no test on bands as narrow as its holes', whose masses depend strongly on the functional, and whose real carriers often hop as small polarons, while in our tests the electrons' masses of 12 semiconductors were 8% off HSE06's."}, "notes": ["A carrier's mass is the harmonic mean over directions.", "The distance to the next band is the least at one k-point, among the states within 0.1 eV of the edge.", "Spin–orbit coupling splits a degenerate valence top, and can make the holes' density-of-states mass lighter.", "The remaining notes are on the crystal's structure and ground state.", "r²SCAN+rVV10 puts Cu's and Ag's filled d levels too high, so such a compound's gap is typically 0.6 to 1.1 eV too narrow, and can close."], "structure": {"cell": {"a": 8.912, "c": 18.302}, "sites": [["Rb", "18e", 0.2776, 0, 0.25], ["Ag", "6b", 0, 0, 0], ["S", "12c", 0, 0, 0.1277]], "relaxed_in": "r²SCAN+rVV10", "starting_structure": "a guess, made by putting other elements into another crystal's structure, and relaxing or resizing it with learned potentials"}, "values": {"electron_mass_mₑ": 0.44, "electron_masses_by_direction_mₑ": {"in the ab plane": 0.58, "along c": 0.3}, "electron_density_of_states_mass_mₑ": 0.46, "effective_density_of_conduction_states_at_300_K_per_cm3": 7.7e+18, "conduction_bottom_at": "Γ", "distance_to_the_next_conduction_band_eV": 1.12, "hole_mass_mₑ": 11, "hole_masses_by_direction_mₑ": {"in the ab plane": 11, "along c": 12}, "hole_density_of_states_mass_mₑ": 13, "effective_density_of_valence_states_at_300_K_per_cm3": 1.1e+21, "valence_top_at": "Γ", "distance_to_the_next_valence_band_eV": 0.0}, "ground_state": {"method": "r²SCAN+rVV10", "program": "dft", "energy_above_hull_meV_per_atom": 0, "magnetic_order": "none"}, "notes_on_the_results": {"notes": ["Two bands meet at the valence top, to within 5 meV."]}, "run_times": {"this_property": ["r²SCAN+rVV10 single point with band energies, 2 runs (12 atoms, 3×3×3 k-mesh): 10 s (bands at 12 k-points) and 11 s (bands at 26 k-points) on 4 vCPUs (AMD EPYC).", "r²SCAN+rVV10 single point with band energies, 4 runs (12 atoms, 3×3×3 k-mesh): from 6 s (bands at 79 k-points) to 21 s (bands at 320 k-points) on 16 vCPUs (AMD EPYC), summing to 49 s.", "BoltzTraP2, band interpolation and Boltzmann transport (12 atoms, 5 bands, 203 irreducible k-points): 9 s on 4 vCPUs (Intel Xeon).", "Together these used 15 vCPU-minutes."]}}